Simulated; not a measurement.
{"formula": "Zr5P2Se4", "space_group": "R-3m", "property": "Bader charges", "method": {"name": "r²SCAN+rVV10, with Bader's analysis of the density", "program": "our DFT code", "known_error": "In our tests on over 100 crystals, our DFT code's and VASP's mean charges of an element differed by 0.01 e in the median, and by about 0.3 e at most, in perchlorates, where our DFT code's match a calculation with all the electrons."}, "notes": ["Sites are numbered by element in the order of the structure's list, and are given only where an element's atoms differ by 0.05 e or more.", "A Bader charge is not an oxidation state: in a salt it's usually smaller, and in an alloy it also counts how the atoms share the space.", "Our own script averages the atoms' charges, and gives any maximum of the density on a bond between two like atoms of a non-metal or metalloid to those atoms.", "Electrons between the atoms, as in an electride, count as an atom's unless the density has a maximum there."], "values": {"mean_charges_e": {"Zr": 1.7, "P": -1.87, "Se": -1.19}, "charges_of_unlike_sites_e": {"Zr1": 1.54, "Zr2": 1.63, "Zr3": 1.84, "Se1": -0.95, "Se2": -1.42}, "mean_basin_volumes_Å3": {"Zr": 14.1, "P": 23.0, "Se": 28.1}}, "structure": {"cell": {"a": 3.691, "c": 58.204}, "sites": [["Zr", "3a", 0, 0, 0], ["Zr", "6c", 0, 0, 0.0624], ["Zr", "6c", 0, 0, 0.446], ["P", "6c", 0, 0, 0.2466], ["Se", "6c", 0, 0, 0.1408], ["Se", "6c", 0, 0, 0.3633]], "relaxed_in": "r²SCAN+rVV10", "starting_structure": "a guess, made by putting other elements into another crystal's structure, and relaxing or resizing it with learned potentials"}, "ground_state": {"method": "r²SCAN+rVV10", "program": "our DFT code", "energy_above_hull_meV_per_atom": 56, "magnetic_order": "none"}, "run_times": {"this_property": ["Our DFT code, r²SCAN+rVV10 single point with Bader charges (11 atoms, 392 k-points): 10 s on 16 vCPUs (AMD EPYC)."]}}